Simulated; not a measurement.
{"series": "Local modes of P_Si–O_i(+1) across hosts", "what_changes": "the host", "about": "These values are gathered from the members' own records, and the series may have further members that aren't given here. A pair of members is compared in the methods that have both. The methods disagree on it if two put it in opposite orders, each by more than any stated margin, and it's otherwise too close to tell if one is within that margin. Signs are counted likewise. A percentage is null where the mean size is within the margin. Agreement between methods doesn't show that they're right.", "quantities": [{"quantity": "the harmonic wavenumber of the highest local vibrational mode of the defect's light atoms and their neighbours, in cm⁻¹", "methods_and_checks": ["Plane-wave PAW DFT in VASP, by finite displacements, in cells of 64 to 224 sites. Each method relaxes the defect itself, on one fixed lattice. A mode counts as local only outside the host's phonon bands, so a defect with none may still vibrate faster than one whose mode lies in a gap between them. Another method's value is for the mode that is highest in r²SCAN, though it may not be that method's own highest. It's r²SCAN's value times their ratio, which may be from a smaller cell or fewer k-points. A small v is a vacancy. For modes of heavier atoms, r²SCAN passed a check against 45 measured lines in semiconductors, with none in an oxide. It found no mode for one. Its harmonic values of the rest were 2.0% off on average and 9% at worst, and its changes between defects in one host were 8% off, with the right sign in 269 of the 270 that were over 3%. HSE06 was about 2% off, and PBEsol and RPBE 3 to 4% too low."], "members": [{"member": "4H-SiC", "note": "In r²SCAN it lies 33% above the host's phonon bands. The light atom with the largest share is O (59%), which is nearest to C at 1.40 Å and Si at 1.61 Å.", "r²SCAN": 1276.0, "HSE06": 1324.0, "PBEsol": 1260.0, "RPBE": 1248.0}, {"member": "α-quartz SiO₂", "note": "In r²SCAN it lies in the gap between the host's phonon bands, from 861 to 1062 cm⁻¹. The light atom with the largest share is O (47%), which is nearest to O at 1.47 Å and P at 1.58 Å.", "r²SCAN": 1016.0, "HSE06": 1085.0, "PBEsol": 988.0, "RPBE": 960.0}], "agreement": {"margin": 10.0, "all methods": {"on_each_member's_sign": {"agree": 2, "disagree": 0}, "on_each_pair's_order": {"agree": 1, "disagree": 0}}, "HSE06 against r²SCAN": {"on_each_member's_sign": {"agree": 2, "disagree": 0}, "on_each_pair's_order": {"agree": 1, "disagree": 0}, "mean_difference": 58.5, "mean_absolute_difference_as_percent_of_the_mean_size": 5.1, "mean_absolute_difference_in_changes_between_members_as_percent_of_their_mean_size": 8.1}, "PBEsol against r²SCAN": {"on_each_member's_sign": {"agree": 2, "disagree": 0}, "on_each_pair's_order": {"agree": 1, "disagree": 0}, "mean_difference": -22.0, "mean_absolute_difference_as_percent_of_the_mean_size": 1.9, "mean_absolute_difference_in_changes_between_members_as_percent_of_their_mean_size": 4.6}, "RPBE against r²SCAN": {"on_each_member's_sign": {"agree": 2, "disagree": 0}, "on_each_pair's_order": {"agree": 1, "disagree": 0}, "mean_difference": -42.0, "mean_absolute_difference_as_percent_of_the_mean_size": 3.7, "mean_absolute_difference_in_changes_between_members_as_percent_of_their_mean_size": 10.8}}}]}